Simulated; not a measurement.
{"series": "The ideal strength of MnP-type crystals in shear on (1 0 1) along [0 1 0]", "what_changes": "the crystal", "about": "These values are gathered from the members' own records, and the series may have further members that aren't given here. A pair of members is compared in the methods that have both. The methods disagree on it if two put it in opposite orders, each by more than any stated margin, and it's otherwise too close to tell if one is within that margin. Signs are counted likewise. A percentage is null where the mean size is within the margin. Agreement between methods doesn't show that they're right.", "quantities": [{"quantity": "the peak stress, in GPa", "methods_and_checks": ["The ideal strength is the first peak of the true stress against the engineering strain, along a path that keeps the cell's periodicity and the symmetry that the load leaves. It is an upper bound for a crystal with no defects, and real ones usually fail far below it. Each functional followed its own path in VASP 6.6.1 (a patched build). On the cases calculated so far, the main method missed its check against published measurements, most of them taken from abstracts or at second hand: a crystal's lowest limit in shear differed from the stress at an indenter's first pop-in by 38% (1.9 GPa) at the median of 22 crystals, and was the higher in 12, and the order was right in 83% of the pairs whose measurements differ by over 30%."], "members": [{"member": "MnP-type NiSi", "r2SCAN": 12.7, "PBEsol": 12.5, "RPBE": 9.95}, {"member": "MnP-type NiGe", "note": "In r²SCAN the structure changes abruptly, or the stress dips, just past 10.5% strain and 7.1 GPa, so its highest stress may be another form's. The functionals peak at very different strains, so they may not fail in the same way.", "PBEsol": 7.85, "RPBE": 6.46}, {"member": "MnP-type PdSi", "r2SCAN": 9.6, "PBEsol": 10.5, "RPBE": 8.41}, {"member": "MnP-type IrSi", "note": "In r²SCAN the path becomes unstable at about 16.8% strain and 11.2 GPa, which is 99% of its highest stress, by a long elastic wave that runs along about (-1, -0.1, 0.1) in x, y and z and moves the atoms along (-0.4, 0.5, -0.8). Beyond that the crystal would leave this path. It may fail there, or turn into a less symmetric form that carries more, which wasn't followed.", "r2SCAN": 11.3, "PBEsol": 11.9, "RPBE": 10.4}, {"member": "MnP-type PtSi", "note": "In r²SCAN this structure is unstable, or nearly so, even with no load: its lowest phonon is 0.87i THz at Γ, and its stiffness's least eigenvalue 54 GPa. So the values are those of a crystal that may distort only as far as its cell and symmetry allow. The real crystal is stable. ", "r2SCAN": 6.51, "PBEsol": 7.91, "RPBE": 5.61}]}, {"quantity": "the strain at the peak, in per cent", "methods_and_checks": ["The ideal strength is the first peak of the true stress against the engineering strain, along a path that keeps the cell's periodicity and the symmetry that the load leaves. It is an upper bound for a crystal with no defects, and real ones usually fail far below it. Each functional followed its own path in VASP 6.6.1 (a patched build). On the cases calculated so far, the main method missed its check against published measurements, most of them taken from abstracts or at second hand: a crystal's lowest limit in shear differed from the stress at an indenter's first pop-in by 38% (1.9 GPa) at the median of 22 crystals, and was the higher in 12, and the order was right in 83% of the pairs whose measurements differ by over 30%."], "members": [{"member": "MnP-type NiSi", "r2SCAN": 11.4, "PBEsol": 11.4, "RPBE": 11.4}, {"member": "MnP-type NiGe", "note": "In r²SCAN the structure changes abruptly, or the stress dips, just past 10.5% strain and 7.1 GPa, so its highest stress may be another form's. The functionals peak at very different strains, so they may not fail in the same way.", "PBEsol": 10.5, "RPBE": 10.5}, {"member": "MnP-type PdSi", "r2SCAN": 14.0, "PBEsol": 15.8, "RPBE": 14.9}, {"member": "MnP-type IrSi", "note": "In r²SCAN the path becomes unstable at about 16.8% strain and 11.2 GPa, which is 99% of its highest stress, by a long elastic wave that runs along about (-1, -0.1, 0.1) in x, y and z and moves the atoms along (-0.4, 0.5, -0.8). Beyond that the crystal would leave this path. It may fail there, or turn into a less symmetric form that carries more, which wasn't followed.", "r2SCAN": 17.5, "PBEsol": 15.8, "RPBE": 19.6}, {"member": "MnP-type PtSi", "note": "In r²SCAN this structure is unstable, or nearly so, even with no load: its lowest phonon is 0.87i THz at Γ, and its stiffness's least eigenvalue 54 GPa. So the values are those of a crystal that may distort only as far as its cell and symmetry allow. The real crystal is stable. ", "r2SCAN": 15.4, "PBEsol": 17.5, "RPBE": 15.8}]}]}